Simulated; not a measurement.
{"formula": "CaNb4O11", "space_group": "P6_322", "property": "elastic stiffness", "method": {"name": "r²SCAN, from the stresses under strains of about 1% with the atoms relaxed, at 0 K", "program": "dft", "known_error": "In our tests of r²SCAN on semiconductors and insulators without moments, the bulk modulus was typically 6% from the measured one (167 crystals), and the shear modulus 4%, mostly too high (57)."}, "notes": ["The constants are the independent ones, in Voigt's notation, with x along a and y in the plane of a and b.", "The remaining notes are on the crystal's structure and ground state.", "In a wide-gap oxide of Ti, V, Nb, Ta, Mo or W, the gap in r²SCAN is typically 0 to 15% below the measured edge of absorption, by our tests."], "values": {"bulk_modulus_GPa": null, "shear_modulus_GPa": null, "young_modulus_GPa": null, "poisson_ratio": null, "elastically_stable": false, "elastic_constants_GPa": {"C11": 199, "C12": 204, "C13": 110, "C33": 360, "C44": 81.5}, "density_g_per_cm3": 4.72}, "structure": {"cell": {"a": 6.235, "c": 12.281}, "sites": [["Ca", "2c", "1/3", "2/3", 0.25], ["Nb", "2d", "1/3", "2/3", 0.75], ["Nb", "6g", 0.6426, 0, 0], ["O", "4f", "1/3", "2/3", 0.0345], ["O", "6g", 0.2436, 0, 0], ["O", "12i", 0.0546, 0.4368, 0.6553]], "relaxed_in": "r²SCAN", "starting_structure": "a guess, made by putting other elements into another crystal's structure, and relaxing or resizing it with learned potentials"}, "ground_state": {"method": "r²SCAN", "program": "dft", "energy_above_hull_meV_per_atom": 2, "magnetic_order": "none"}, "notes_on_the_results": {"notes": ["The crystal is mechanically unstable, and has no moduli: the strain ε₆ lowers its energy."]}, "run_times": {"this_property": ["r²SCAN relaxation in a fixed cell for the elastic constants, 5 runs (32 atoms, 75 k-points): from 14 s (1 step) to 76 s (7 steps) on 16 vCPUs (AMD EPYC), summing to 3.4 min."]}}